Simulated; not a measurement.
{"formula": "KSr3Br7", "space_group": "Cmcm", "property": "effective masses", "method": {"name": "r²SCAN+rVV10 without spin–orbit coupling or phonons, as the bare bands' conductivity masses, averaged over each edge's carriers at 300 K", "program": "The DFT code and BoltzTraP2 26.3.1", "known_error": "In our tests against HSE06 with spin–orbit coupling, r²SCAN's mean masses were 8% off for the electrons of 12 semiconductors and 13% off for the holes of nine, which were mostly too light."}, "notes": ["A carrier's mass is the harmonic mean over directions.", "The distance to the next band is the least at one k-point, among the states within 0.1 eV of the edge.", "The remaining notes are on the crystal's structure and ground state.", "The gap of a halide in r²SCAN+rVV10 is typically 25 to 35% too narrow, by our tests."], "values": {"electron_mass_mₑ": 0.41, "electron_masses_by_direction_mₑ": {"along a": 0.4, "along b": 0.4, "along c": 0.43}, "electron_density_of_states_mass_mₑ": 0.4, "effective_density_of_conduction_states_at_300_K_per_cm3": 6.4e+18, "conduction_bottom_at": "Γ", "distance_to_the_next_conduction_band_eV": 0.84, "hole_mass_mₑ": 1.4, "hole_masses_by_direction_mₑ": {"along b": 0.55, "along c": 4.7, "along a": 5.5}, "hole_density_of_states_mass_mₑ": 3.9, "effective_density_of_valence_states_at_300_K_per_cm3": 1.9e+20, "valence_top_at": "Γ", "distance_to_the_next_valence_band_eV": 0.0}, "structure": {"cell": {"a": 10.826, "b": 14.676, "c": 10.011}, "sites": [["K", "4a", 0, 0, 0], ["Sr", "4b", 0, 0.5, 0], ["Sr", "8g", 0.2288, 0.2374, 0.25], ["Br", "4c", 0, 0.1225, 0.25], ["Br", "4c", 0, 0.3765, 0.25], ["Br", "4c", 0, 0.6471, 0.25], ["Br", "16h", 0.2466, 0.1243, 0.5185]], "relaxed_in": "r²SCAN+rVV10", "starting_structure": "a guess, made by putting other elements into a known structure and scaling its cell"}, "ground_state": {"method": "r²SCAN+rVV10", "program": "dft", "energy_above_hull_meV_per_atom": 84, "magnetic_order": "none"}, "run_times": {"this_property": ["r²SCAN+rVV10 single point with band energies, 6 runs (22 atoms, 16 k-points): from 22 s (bands at 18 k-points) to 3.5 min (bands at 320 k-points) on 16 vCPUs, summing to 11 min.", "BoltzTraP2, band interpolation and Boltzmann transport (22 atoms, 9 bands, 450 irreducible k-points): 6 s on 4 vCPUs (AMD EPYC).", "Together these used 2.9 vCPU-hours."]}}